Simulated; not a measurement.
{"material": "R-3c AlF₃(01-12) on F-43m InSb(110)", "family": "junctions of semiconductors and insulators", "design": {"substrate": "InSb", "film": "AlF3", "fit": 1}, "method": "One abrupt interface between two stoichiometric slabs in vacuum, at 0 K, with the film strained to the substrate. Indices are on the axes of each space group's standard setting. Each crystal was relaxed beforehand in r²SCAN+rVV10 in VASP. The learned potential PET-MAD ranked its faces and endings, and with D3 chose the arrangement, and but for magnetic metals and some other magnets set the film's thinning and inner displacements and each slab's far face, which DFT holds as they are. r²SCAN+rVV10 in our DFT code (PAW, 480 eV, dipole correction) relaxed up to 6 Å on each side of the interface, and the same atoms of each slab alone, for up to three pairs of endings. The values are those of the pair with the highest work of separation less the cost of its two cuts, which is the potential's. Band edges are those of the unstrained bulk crystals in HSE06, plus any spin–orbit shift, lined up by the atoms' potentials in each slab's middle, and followed to the interface along any field there. The spin–orbit shifts of InSb are HSE06's own, on that build. They're how far the whole zone's edges move, against the mean potential, when the coupling is turned on.", "check_against_measurements": {"summary": "The valence offsets were compared with published measurements on 103 pairs, whatever face was measured, and the conduction offsets on 40, many of them derived from measured gaps. They were 0.91 and 0.93 eV off (root mean square). Half of the valence offsets were within 0.38 eV, but 19 missed by over 1 eV, and the worst by 3.9 eV. Sorted afterwards, those with a face that is said to be made neutral by a partly filled plane, or with a warning of a field, did no better than predicting no change, and those with a gap of over 6 eV were about 1.2 eV off. The work and the dipole are unchecked. About a fifth of the library was added after this comparison: most of its magnets, ordered alloys and semimetals, every crystal of over 24 atoms, and those with Pr, Nd or a noble gas.", "properties": {"valence offset": {"bar": "missed, with a mean error in a change of 0.92 eV, against a bar of 0.35 and 1.76 for predicting no change", "least_change_taken_as_resolved": "0.95 eV"}, "conduction offset": {"bar": "missed, with a mean error in a change of 0.70 eV, against a bar of 0.35 and 1.42 for predicting no change", "least_change_taken_as_resolved": "0.95 eV"}}}, "known_limit": "Our DFT code often warns that a k-mesh, which is shifted off Γ, lacks the crystal's symmetry. For 107 bulk crystals with that warning, the HSE06 gaps were within 0.1 eV of VASP's. Its effect on the slabs is untested.", "warnings": ["Nothing tests how far the two crystals would react in time, or whether this interface could be grown. Other faces, endings or oxygen contents can give very different values."], "caution": "Some of these results are doubtful; see the notes after them.", "substrate": {"formula": "InSb", "space_group": "F-43m", "lattice_lengths_A": [6.528, 6.528, 6.528], "face": "(110)", "cells_in_the_ending": 1, "outer_planes_before_relaxing": "InSb, InSb at 2.3 Å", "on_the_relaxed_bare_face": "each element's outermost atom lies at a depth of 0.0 Å for Sb and 0.8 Å for In", "hse06_gap_eV": 0.06, "r2scan_rvv10_gap_without_spin_orbit_coupling_eV": 0.09, "spin_orbit_coupling_included": true, "bare_ionisation_energy_eV": 4.57, "bare_electron_affinity_eV": 4.5}, "film": {"formula": "AlF3", "space_group": "R-3c", "lattice_lengths_A": [4.795, 4.795, 12.48], "face": "(01-12)", "cells_in_the_ending": 1, "outer_planes_before_relaxing": "F, F₂ at 1.4 Å, Al₂ at 1.7 Å, F₂ at 2.1 Å (the cut goes through a plane of F₂, and leaves it partly filled, with F)", "on_the_relaxed_bare_face": "each element's outermost atom lies at a depth of 0.0 Å for F and 1.5 Å for Al", "note": "The lattice lengths are the unstrained crystal's, and the bare levels the strained film's.", "hse06_gap_eV": 10.75, "r2scan_rvv10_gap_without_spin_orbit_coupling_eV": 9.22, "spin_orbit_coupling_included": false, "bare_ionisation_energy_eV": 13.62, "bare_electron_affinity_eV": 2.87}, "fit": "4 cells of AlF₃(01-12) on 3 of InSb(110), with [2-1-10] along [1-10], in 90.4 Å² and 252 atoms; the film is strained by −2.0% and −3.7% in the plane and −0.7% along its normal", "values": {"valence_offset_eV": -8.02, "conduction_offset_eV": 2.66, "work_of_separation_J_per_m2": 0.33, "shortest_distance_across_A": 2.33, "interface_dipole_eV": 1.03, "alignment": "straddling (type I), with the lower conduction edge in InSb and the higher valence edge in InSb"}, "standard_errors": {}, "definitions": {"valence_offset_eV": "The film's valence edge less the substrate's.", "conduction_offset_eV": "The film's conduction edge less the substrate's.", "work_of_separation_J_per_m2": "The energy to part the interface into two relaxed slabs, with the film still strained.", "shortest_distance_across_A": "The shortest distance between an atom of the substrate and one of the film.", "interface_dipole_eV": "How far joining raises the film's levels against the substrate's, from where a common vacuum level puts them."}, "search": ["the learned potential PET-MAD, with D3's dispersion, relaxed 32 placings, and has a work of separation of 0.42 J/m² for this one", "InSb ends, before relaxing and in one cell of its face, in InSb, InSb at 2.3 Å", "AlF₃ ends, before relaxing and in one cell of its face, in F, F₂ at 1.4 Å, Al₂ at 1.7 Å, F₂ at 2.1 Å (the cut goes through a plane of F₂, and leaves it partly filled, with F)"], "other_endings": [], "bonding": "shortest distance across 2.33 Å (F–In, the film's atom first); contacts within 1.17 times their covalent radii and 0.7 Å of both atoms' shortest: F–In 1.1 per nm² at 2.33 Å", "structure": {"cell_A": [[4.616, 0.0, 0.0], [0.0, 19.583, 0.0], [0.0, 0.0, 57.6]], "symbols": "In Sb In Sb In Sb In Sb In Sb In Sb In Sb In Sb In Sb In Sb In Sb In Sb In Sb In Sb In Sb In Sb In Sb In Sb In Sb In Sb In Sb In Sb In Sb In Sb In Sb In Sb In Sb In Sb In Sb In Sb F F F Al Al F F F F F F Al Al F F F F F F Al Al F F F F F F Al Al F F F F F F Al Al F F F F F F Al Al F F F F F F Al Al F F F F F F Al Al F F F F F F Al Al F F F F F F Al Al F F F F F F Al Al F F F F F F Al Al F F F F F F Al Al F F F F F F Al Al F F F F F F Al Al F F F F F F Al Al F F F F F F Al Al F F F F F F Al Al F F F F F F Al Al F F F F F F Al Al F F F F F F Al Al F F F F F F Al Al F F F F F F Al Al F F F F F F Al Al F F F", "substrate_atoms": 60, "positions_from_the_learned_potential_A": [[2.3, 3.73, 7.81], [0.0, 5.1, 7.0], [0.01, 19.53, 9.5], [2.31, 1.58, 9.59], [2.31, 3.26, 11.87], [0.0, 4.9, 11.87], [0.0, 0.0, 14.17], [2.31, 1.63, 14.17], [2.31, 3.26, 16.48], [0.0, 4.9, 16.48], [0.0, 0.0, 18.79], [2.31, 1.63, 18.79], [2.31, 3.26, 21.1], [0.0, 4.9, 21.1], [0.0, 0.0, 23.41], [2.31, 1.63, 23.41], [2.33, 3.29, 25.76], [0.01, 4.97, 25.76], [0.15, 0.37, 27.28], [2.46, 1.72, 28.06], [2.3, 10.26, 7.81], [0.0, 11.63, 7.0], [0.01, 6.47, 9.5], [2.31, 8.11, 9.59], [2.31, 9.79, 11.87], [0.0, 11.42, 11.87], [0.0, 6.53, 14.17], [2.31, 8.16, 14.17], [2.31, 9.79, 16.48], [0.0, 11.42, 16.48], [0.0, 6.53, 18.79], [2.31, 8.16, 18.79], [2.31, 9.79, 21.1], [0.0, 11.42, 21.1], [0.0, 6.53, 23.41], [2.31, 8.16, 23.41], [2.28, 9.8, 25.72], [4.59, 11.39, 25.63], [4.53, 7.12, 27.67], [2.21, 8.58, 28.22], [2.3, 16.79, 7.81], [0.0, 18.15, 7.0], [0.01, 13.0, 9.5], [2.31, 14.64, 9.59], [2.31, 16.32, 11.87], [0.0, 17.95, 11.87], [0.0, 13.06, 14.17], [2.31, 14.69, 14.17], [2.31, 16.32, 16.48], [0.0, 17.95, 16.48], [0.0, 13.06, 18.79], [2.31, 14.69, 18.79], [2.31, 16.32, 21.1], [0.0, 17.95, 21.1], [0.0, 13.06, 23.41], [2.31, 14.69, 23.41], [2.29, 16.12, 25.89], [4.61, 17.75, 25.58], [4.55, 13.18, 27.79], [2.23, 14.67, 28.32], [1.5, 1.1, 50.6], [3.61, 1.94, 49.33], [3.1, 4.35, 49.38], [2.11, 0.95, 49.05], [4.37, 3.37, 48.69], [0.71, 4.82, 48.5], [1.25, 2.47, 48.48], [3.79, 3.25, 47.07], [2.63, 0.8, 47.21], [1.23, 4.05, 45.85], [0.64, 1.61, 45.85], [4.41, 3.11, 45.38], [2.1, 0.66, 45.47], [2.95, 2.16, 45.01], [3.54, 4.61, 45.01], [1.55, 0.56, 43.7], [0.33, 3.01, 43.7], [3.55, 1.4, 42.39], [2.95, 3.85, 42.39], [2.09, 0.46, 41.98], [4.4, 2.91, 41.98], [0.65, 4.41, 41.58], [1.23, 1.96, 41.58], [3.86, 2.81, 40.27], [2.63, 0.37, 40.26], [1.24, 3.65, 38.95], [0.65, 1.21, 38.95], [4.4, 2.71, 38.55], [2.09, 0.27, 38.55], [2.95, 1.77, 38.14], [3.54, 4.22, 38.14], [1.55, 0.17, 36.83], [0.33, 2.62, 36.83], [3.58, 0.95, 35.55], [2.95, 3.38, 35.55], [2.11, 0.01, 35.19], [4.42, 2.46, 35.12], [0.67, 3.97, 34.67], [1.26, 1.52, 34.68], [3.85, 2.33, 33.37], [2.76, 19.46, 33.51], [1.19, 3.14, 32.06], [0.6, 0.62, 32.12], [4.35, 2.15, 31.61], [2.11, 19.33, 31.93], [2.83, 1.21, 31.31], [3.42, 3.68, 31.2], [0.28, 1.97, 30.03], [1.5, 5.99, 50.6], [3.61, 6.84, 49.33], [3.1, 9.25, 49.38], [2.11, 5.85, 49.05], [4.37, 8.27, 48.69], [0.71, 9.72, 48.5], [1.25, 7.36, 48.48], [3.79, 8.14, 47.07], [2.63, 5.7, 47.21], [1.23, 8.95, 45.85], [0.64, 6.5, 45.85], [4.41, 8.0, 45.38], [2.1, 5.56, 45.47], [2.95, 7.05, 45.01], [3.54, 9.5, 45.01], [1.55, 5.45, 43.7], [0.33, 7.9, 43.7], [3.55, 6.3, 42.39], [2.95, 8.74, 42.39], [2.09, 5.36, 41.98], [4.4, 7.8, 41.98], [0.65, 9.31, 41.58], [1.23, 6.86, 41.58], [3.86, 7.71, 40.27], [2.63, 5.26, 40.26], [1.24, 8.55, 38.95], [0.65, 6.1, 38.95], [4.4, 7.61, 38.55], [2.09, 5.16, 38.55], [2.95, 6.67, 38.14], [3.54, 9.11, 38.14], [1.55, 5.07, 36.83], [0.33, 7.52, 36.83], [3.58, 5.85, 35.55], [2.95, 8.29, 35.49], [2.11, 4.91, 35.19], [4.42, 7.35, 35.11], [0.66, 8.86, 34.66], [1.27, 6.41, 34.67], [3.89, 7.2, 33.34], [2.77, 4.75, 33.51], [1.22, 8.02, 31.91], [0.62, 5.48, 32.15], [4.38, 6.98, 31.59], [2.12, 4.6, 31.93], [2.84, 6.06, 31.29], [3.52, 8.52, 31.19], [0.24, 6.58, 29.97], [1.5, 10.89, 50.6], [3.61, 11.74, 49.33], [3.1, 14.14, 49.38], [2.11, 10.74, 49.05], [4.37, 13.16, 48.69], [0.71, 14.61, 48.5], [1.25, 12.26, 48.48], [3.79, 13.04, 47.07], [2.63, 10.59, 47.21], [1.23, 13.84, 45.85], [0.64, 11.4, 45.85], [4.41, 12.9, 45.38], [2.1, 10.46, 45.47], [2.95, 11.95, 45.01], [3.54, 14.4, 45.01], [1.55, 10.35, 43.7], [0.33, 12.8, 43.7], [3.55, 11.19, 42.39], [2.95, 13.64, 42.39], [2.09, 10.25, 41.98], [4.4, 12.7, 41.98], [0.65, 14.2, 41.58], [1.23, 11.76, 41.58], [3.86, 12.6, 40.27], [2.63, 10.16, 40.26], [1.24, 13.45, 38.95], [0.65, 11.0, 38.95], [4.4, 12.5, 38.55], [2.09, 10.06, 38.55], [2.95, 11.56, 38.14], [3.54, 14.01, 38.14], [1.55, 9.96, 36.83], [0.33, 12.41, 36.83], [3.57, 10.74, 35.48], [2.95, 13.17, 35.48], [2.1, 9.81, 35.15], [4.42, 12.25, 35.08], [0.65, 13.76, 34.65], [1.26, 11.3, 34.66], [3.94, 12.07, 33.27], [2.66, 9.65, 33.39], [1.23, 12.96, 31.88], [0.67, 10.42, 31.84], [4.4, 11.98, 31.47], [2.16, 9.5, 31.74], [2.94, 10.96, 31.15], [3.48, 13.5, 31.18], [0.21, 11.92, 29.77], [1.5, 15.78, 50.6], [3.61, 16.63, 49.33], [3.1, 19.04, 49.38], [2.11, 15.64, 49.05], [4.37, 18.06, 48.69], [0.71, 19.51, 48.5], [1.25, 17.15, 48.48], [3.79, 17.93, 47.07], [2.63, 15.49, 47.21], [1.23, 18.74, 45.85], [0.64, 16.3, 45.85], [4.41, 17.79, 45.38], [2.1, 15.35, 45.47], [2.95, 16.84, 45.01], [3.54, 19.29, 45.01], [1.55, 15.25, 43.7], [0.33, 17.7, 43.7], [3.55, 16.09, 42.39], [2.95, 18.53, 42.39], [2.09, 15.15, 41.98], [4.4, 17.6, 41.98], [0.65, 19.1, 41.58], [1.23, 16.65, 41.58], [3.86, 17.5, 40.27], [2.63, 15.05, 40.26], [1.24, 18.34, 38.95], [0.65, 15.89, 38.95], [4.4, 17.4, 38.55], [2.09, 14.95, 38.55], [2.95, 16.46, 38.14], [3.54, 18.91, 38.14], [1.55, 14.86, 36.83], [0.33, 17.31, 36.83], [3.57, 15.63, 35.5], [2.95, 18.07, 35.53], [2.1, 14.7, 35.15], [4.41, 17.15, 35.09], [0.67, 18.66, 34.68], [1.26, 16.2, 34.67], [3.88, 17.02, 33.33], [2.67, 14.54, 33.42], [1.21, 17.87, 32.09], [0.63, 15.35, 31.97], [4.4, 16.92, 31.52], [2.14, 14.48, 31.77], [2.91, 15.95, 31.25], [3.4, 18.43, 31.18], [0.33, 16.93, 29.93]], "relaxed_positions_A": [[2.3, 3.73, 7.81], [0.0, 5.1, 7.0], [0.01, 19.53, 9.5], [2.31, 1.58, 9.59], [2.31, 3.26, 11.87], [0.0, 4.9, 11.87], [0.0, 0.0, 14.17], [2.31, 1.63, 14.17], [2.31, 3.26, 16.48], [0.0, 4.9, 16.48], [0.0, 0.0, 18.79], [2.31, 1.63, 18.79], [2.31, 3.26, 21.1], [0.0, 4.9, 21.1], [0.0, 0.0, 23.41], [2.31, 1.63, 23.41], [2.32, 3.34, 25.69], [0.0, 5.02, 25.78], [0.2, 0.46, 27.25], [2.51, 1.81, 28.0], [2.3, 10.26, 7.81], [0.0, 11.63, 7.0], [0.01, 6.47, 9.5], [2.31, 8.11, 9.59], [2.31, 9.79, 11.87], [0.0, 11.42, 11.87], [0.0, 6.53, 14.17], [2.31, 8.16, 14.17], [2.31, 9.79, 16.48], [0.0, 11.42, 16.48], [0.0, 6.53, 18.79], [2.31, 8.16, 18.79], [2.31, 9.79, 21.1], [0.0, 11.42, 21.1], [0.0, 6.53, 23.41], [2.31, 8.16, 23.41], [2.24, 9.8, 25.7], [4.55, 11.37, 25.61], [4.49, 7.14, 27.67], [2.16, 8.64, 28.27], [2.3, 16.79, 7.81], [0.0, 18.15, 7.0], [0.01, 13.0, 9.5], [2.31, 14.64, 9.59], [2.31, 16.32, 11.87], [0.0, 17.95, 11.87], [0.0, 13.06, 14.17], [2.31, 14.69, 14.17], [2.31, 16.32, 16.48], [0.0, 17.95, 16.48], [0.0, 13.06, 18.79], [2.31, 14.69, 18.79], [2.31, 16.32, 21.1], [0.0, 17.95, 21.1], [0.0, 13.06, 23.41], [2.31, 14.69, 23.41], [2.26, 16.14, 25.92], [4.59, 17.78, 25.66], [4.45, 13.11, 27.77], [2.13, 14.56, 28.36], [1.55, 1.05, 50.45], [3.66, 1.9, 49.18], [3.15, 4.3, 49.22], [2.16, 0.9, 48.9], [4.43, 3.32, 48.54], [0.76, 4.77, 48.35], [1.3, 2.42, 48.32], [3.84, 3.2, 46.92], [2.68, 0.75, 47.06], [1.29, 4.0, 45.69], [0.69, 1.56, 45.7], [4.46, 3.06, 45.23], [2.16, 0.62, 45.32], [3.01, 2.11, 44.86], [3.59, 4.56, 44.86], [1.6, 0.51, 43.55], [0.38, 2.96, 43.55], [3.6, 1.35, 42.23], [3.0, 3.8, 42.24], [2.15, 0.41, 41.83], [4.45, 2.86, 41.83], [0.7, 4.36, 41.42], [1.28, 1.92, 41.43], [3.91, 2.76, 40.11], [2.68, 0.32, 40.11], [1.29, 3.61, 38.8], [0.7, 1.16, 38.8], [4.45, 2.66, 38.4], [2.15, 0.22, 38.4], [3.01, 1.72, 37.99], [3.59, 4.17, 37.99], [1.6, 0.12, 36.68], [0.38, 2.57, 36.68], [3.62, 0.92, 35.42], [3.01, 3.35, 35.42], [2.16, -0.03, 35.03], [4.46, 2.42, 34.96], [0.72, 3.92, 34.55], [1.31, 1.48, 34.56], [3.9, 2.29, 33.25], [2.8, 19.43, 33.37], [1.24, 3.1, 31.96], [0.66, 0.6, 32.03], [4.41, 2.11, 31.49], [2.16, 19.31, 31.77], [2.89, 1.2, 31.21], [3.49, 3.64, 31.1], [0.35, 1.91, 29.92], [1.55, 5.95, 50.45], [3.66, 6.79, 49.18], [3.15, 9.2, 49.22], [2.16, 5.8, 48.9], [4.43, 8.22, 48.54], [0.76, 9.67, 48.35], [1.3, 7.32, 48.32], [3.84, 8.09, 46.92], [2.68, 5.65, 47.06], [1.29, 8.9, 45.69], [0.69, 6.46, 45.7], [4.46, 7.95, 45.23], [2.16, 5.51, 45.32], [3.01, 7.0, 44.86], [3.59, 9.45, 44.86], [1.6, 5.41, 43.55], [0.38, 7.86, 43.55], [3.6, 6.25, 42.23], [3.0, 8.69, 42.24], [2.15, 5.31, 41.83], [4.45, 7.76, 41.83], [0.7, 9.26, 41.42], [1.28, 6.81, 41.43], [3.91, 7.66, 40.11], [2.68, 5.21, 40.11], [1.29, 8.5, 38.8], [0.7, 6.05, 38.8], [4.45, 7.56, 38.4], [2.15, 5.11, 38.4], [3.01, 6.62, 37.99], [3.59, 9.07, 37.99], [1.6, 5.02, 36.68], [0.38, 7.47, 36.68], [3.63, 5.81, 35.42], [3.0, 8.25, 35.35], [2.17, 4.87, 35.03], [4.47, 7.31, 34.95], [0.7, 8.82, 34.53], [1.32, 6.37, 34.56], [3.94, 7.14, 33.22], [2.8, 4.7, 33.36], [1.29, 7.94, 31.81], [0.68, 5.43, 32.06], [4.45, 6.93, 31.47], [2.17, 4.56, 31.77], [2.9, 6.01, 31.16], [3.61, 8.45, 31.09], [0.32, 6.46, 29.88], [1.55, 10.84, 50.45], [3.66, 11.69, 49.18], [3.15, 14.09, 49.22], [2.16, 10.69, 48.9], [4.43, 13.11, 48.54], [0.76, 14.57, 48.35], [1.3, 12.21, 48.32], [3.84, 12.99, 46.92], [2.68, 10.55, 47.06], [1.29, 13.79, 45.69], [0.69, 11.35, 45.7], [4.46, 12.85, 45.23], [2.16, 10.41, 45.32], [3.01, 11.9, 44.86], [3.59, 14.35, 44.86], [1.6, 10.3, 43.55], [0.38, 12.75, 43.55], [3.6, 11.14, 42.23], [3.0, 13.59, 42.24], [2.15, 10.2, 41.83], [4.45, 12.65, 41.83], [0.7, 14.15, 41.42], [1.28, 11.71, 41.43], [3.91, 12.56, 40.11], [2.68, 10.11, 40.11], [1.29, 13.4, 38.8], [0.7, 10.95, 38.8], [4.45, 12.46, 38.4], [2.15, 10.01, 38.4], [3.01, 11.51, 37.99], [3.59, 13.96, 37.99], [1.6, 9.91, 36.68], [0.38, 12.36, 36.68], [3.62, 10.7, 35.33], [3.0, 13.14, 35.32], [2.15, 9.76, 34.95], [4.46, 12.21, 34.9], [0.69, 13.72, 34.53], [1.31, 11.27, 34.53], [4.0, 12.03, 33.15], [2.67, 9.59, 33.21], [1.3, 12.91, 31.73], [0.72, 10.38, 31.73], [4.47, 11.93, 31.34], [2.2, 9.44, 31.49], [3.0, 10.93, 31.04], [3.59, 13.46, 31.08], [0.26, 11.81, 29.65], [1.55, 15.74, 50.45], [3.66, 16.58, 49.18], [3.15, 18.99, 49.22], [2.16, 15.59, 48.9], [4.43, 18.01, 48.54], [0.76, 19.46, 48.35], [1.3, 17.11, 48.32], [3.84, 17.89, 46.92], [2.68, 15.44, 47.06], [1.29, 18.69, 45.69], [0.69, 16.25, 45.7], [4.46, 17.74, 45.23], [2.16, 15.3, 45.32], [3.01, 16.8, 44.86], [3.59, 19.24, 44.86], [1.6, 15.2, 43.55], [0.38, 17.65, 43.55], [3.6, 16.04, 42.23], [3.0, 18.49, 42.24], [2.15, 15.1, 41.83], [4.45, 17.55, 41.83], [0.7, 19.05, 41.42], [1.28, 16.6, 41.43], [3.91, 17.45, 40.11], [2.68, 15.0, 40.11], [1.29, 18.29, 38.8], [0.7, 15.84, 38.8], [4.45, 17.35, 38.4], [2.15, 14.9, 38.4], [3.01, 16.41, 37.99], [3.59, 18.86, 37.99], [1.6, 14.81, 36.68], [0.38, 17.26, 36.68], [3.61, 15.59, 35.33], [3.01, 18.04, 35.4], [2.15, 14.66, 34.93], [4.46, 17.1, 34.92], [0.71, 18.63, 34.56], [1.3, 16.18, 34.54], [3.94, 17.0, 33.19], [2.65, 14.52, 33.2], [1.27, 17.84, 31.96], [0.69, 15.35, 31.8], [4.47, 16.9, 31.36], [2.17, 14.45, 31.44], [2.99, 15.97, 31.13], [3.48, 18.42, 31.06], [0.41, 16.97, 29.77]], "largest_force_eV_per_A": 0.061}, "notes_on_the_results": {"warnings": ["Spin–orbit coupling may close or invert InSb's gap, so its edges may be out by a few tenths of an eV.", "AlF₃'s bare levels, and so the dipole, are those of its partly filled plane, and may be far from a real surface's. So may the line-up, where the crystals hardly bond.", "The comparison with measurements had no search of the whole zone, and took every spin–orbit shift from r²SCAN, so it doesn't test how the edges of InSb are found here."]}, "run_times": ["structure search with the learned potential PET-MAD and D3 (252 atoms): 1,128 s on 16 vCPUs (AMD EPYC).", "r²SCAN+rVV10 potentials and edges of a bulk crystal in our DFT code, 2 runs (2 to 8 atoms): 5 to 9 s each on 16 vCPUs (AMD EPYC).", "HSE06 band edges of a bulk crystal in our DFT code, 2 runs (2 to 8 atoms): 6 to 10 s each on 16 vCPUs (AMD EPYC, Intel Xeon).", "r²SCAN+rVV10 relaxation of a slab in our DFT code, 3 runs (60 to 252 atoms): 118 to 3,580 s each on 16 vCPUs (AMD EPYC).", "r²SCAN+rVV10 single point of a slab in our DFT code (252 atoms): 344 s on 60 vCPUs (AMD EPYC).", "r²SCAN+rVV10 single point of a slab in our DFT code, 2 runs (60 to 192 atoms): 58 to 123 s each on 16 vCPUs (AMD EPYC).", "HSE06 band edges of InSb, at listed points and over the zone, in our DFT code (2 atoms): 8 s on 16 vCPUs (AMD EPYC).", "HSE06 band edges of InSb over the zone, without and with spin–orbit coupling, each started from r²SCAN, in our DFT code (2 atoms): 74 s on 16 vCPUs (Intel Xeon).", "HSE06 band edges of AlF₃, at listed points and over the zone, in our DFT code (8 atoms): 11 s on 16 vCPUs (AMD EPYC)."]}